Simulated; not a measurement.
{"formula": "BaLa4Si3O13", "space_group": "P6_3", "property": "Raman spectrum", "method": {"name": "harmonic modes at Γ, from force constants, Born charges and Raman tensors by perturbation theory in r²SCAN, with Placzek's formula for a powder's areas at 532 nm and 300 K, off resonance", "program": "The DFT code, with our own scripts for the modes, their symmetries and their areas", "known_error": "In our tests on 40 insulators, half of 110 measured Raman lines were met within 1.4%, and nine in ten within 7%; the line of largest area was the one that is measured strongest in 8 of 10 crystals (whose spectra we took from memory), and no efficiency was set against a measured one."}, "notes": ["Strongest means of largest area. Widths aren't calculated, and a narrow line may stand taller.", "Only a few kinds of bond are examined in naming a mode's motion, so it may also stretch others.", "Polar modes are given at their transverse frequencies, with only the Raman area that is scattered within about 15 cm⁻¹ of those. Their longitudinal and oblique waves scatter at other frequencies, and are left out of the lines, the total and the shares.", "Stability away from Γ wasn't calculated.", "The remaining notes are on the crystal's structure and ground state.", "The gap in r²SCAN is typically 20 to 30% too narrow, by our tests."], "caution": "Some of these results are doubtful; see the notes after them.", "structure": {"cell": {"a": 9.77, "c": 7.351}, "sites": [["Ba", "2b", "1/3", "2/3", 0.0004], ["La", "2b", "1/3", "2/3", 0.4985], ["La", "6c", 0.0113, 0.2422, 0.753], ["Si", "6c", 0.0267, 0.3941, 0.2489], ["O", "2a", 0, 0, 0.2411], ["O", "6c", 0.0771, 0.3275, 0.4265], ["O", "6c", 0.0962, 0.3453, 0.0733], ["O", "6c", 0.1129, 0.5858, 0.2716], ["O", "6c", 0.1639, 0.6884, 0.7281]], "relaxed_in": "r²SCAN", "starting_structure": "a guess, made by putting other elements into another crystal's structure, and relaxing or resizing it with learned potentials"}, "values": {"lines_allowed_by_symmetry": 61, "strongest_line_cm-1": 381, "strongest_line_percent_of_area": 16, "strongest_line_efficiency_1e-9_per_cm_per_sr": 48, "total_efficiency_1e-9_per_cm_per_sr": 290, "lines": [{"frequency_cm-1": 37, "symmetry": "E1", "area_percent_of_strongest": null, "kinetic_energy_and_motion": "La 56%, O 33%"}, {"frequency_cm-1": 61, "symmetry": "E2", "area_percent_of_strongest": 7, "kinetic_energy_and_motion": "La 75%, O 20%"}, {"frequency_cm-1": 87, "symmetry": "E1", "area_percent_of_strongest": 9, "kinetic_energy_and_motion": "La 83%"}, {"frequency_cm-1": 88, "symmetry": "E2", "area_percent_of_strongest": 7, "kinetic_energy_and_motion": "Ba 64%, La 25%"}, {"frequency_cm-1": 97, "symmetry": "E1", "area_percent_of_strongest": 7, "kinetic_energy_and_motion": "Ba 47%, La 37%"}, {"frequency_cm-1": 100, "symmetry": "E2", "area_percent_of_strongest": 5, "kinetic_energy_and_motion": "La 85%"}, {"frequency_cm-1": 103, "symmetry": "A", "area_percent_of_strongest": 4, "kinetic_energy_and_motion": "La 62%, Ba 24%"}, {"frequency_cm-1": 108, "symmetry": "A", "area_percent_of_strongest": 15, "kinetic_energy_and_motion": "La 56%, O 38%"}, {"frequency_cm-1": 110, "symmetry": "A", "area_percent_of_strongest": 7, "kinetic_energy_and_motion": "La 54%, O 44%"}, {"frequency_cm-1": 115, "symmetry": "E2", "area_percent_of_strongest": "<1", "kinetic_energy_and_motion": "La 78%"}, {"frequency_cm-1": 143, "symmetry": "E1", "area_percent_of_strongest": 4, "kinetic_energy_and_motion": "La 59%, O 26%"}, {"frequency_cm-1": 151, "symmetry": "E2", "area_percent_of_strongest": 1, "kinetic_energy_and_motion": "La 46%, O 27%, Ba 20%"}, {"frequency_cm-1": 152, "symmetry": "A", "area_percent_of_strongest": 2, "kinetic_energy_and_motion": "O 36%, La 35%, Ba 18%"}, {"frequency_cm-1": 158, "symmetry": "E1", "area_percent_of_strongest": 3, "kinetic_energy_and_motion": "La 56%, O 40%"}, {"frequency_cm-1": 174, "symmetry": "A", "area_percent_of_strongest": 16, "kinetic_energy_and_motion": "La 58%, O 21%, Ba 20%"}, {"frequency_cm-1": 180, "symmetry": "E2", "area_percent_of_strongest": "<1", "kinetic_energy_and_motion": "O 45%, La 42%"}, {"frequency_cm-1": 187, "symmetry": "E1", "area_percent_of_strongest": 1, "kinetic_energy_and_motion": "O 67%, La 19%"}, {"frequency_cm-1": 188, "symmetry": "A", "area_percent_of_strongest": 3, "kinetic_energy_and_motion": "O 83%"}, {"frequency_cm-1": 194, "symmetry": "E2", "area_percent_of_strongest": 15, "kinetic_energy_and_motion": "O 70%, La 17%; stretches La–O"}, {"frequency_cm-1": 199, "symmetry": "A", "area_percent_of_strongest": 1, "kinetic_energy_and_motion": "O 55%, La 19%, Si 17%; shifts SiO₄ groups"}, {"frequency_cm-1": 204, "symmetry": "E1", "area_percent_of_strongest": 15, "kinetic_energy_and_motion": "O 65%, Si 21%; shifts SiO₄ groups"}, {"frequency_cm-1": 213, "symmetry": "E2", "area_percent_of_strongest": 19, "kinetic_energy_and_motion": "O 78%; stretches La–O"}, {"frequency_cm-1": 222, "symmetry": "E1", "area_percent_of_strongest": 2, "kinetic_energy_and_motion": "O 63%, Si 19%, La 16%; shifts SiO₄ groups"}, {"frequency_cm-1": 222, "symmetry": "E2", "area_percent_of_strongest": 2, "kinetic_energy_and_motion": "O 88%; turns SiO₄ groups"}, {"frequency_cm-1": 224, "symmetry": "A", "area_percent_of_strongest": 22, "kinetic_energy_and_motion": "O 66%, Si 21%; shifts SiO₄ groups"}, {"frequency_cm-1": 229, "symmetry": "E1", "area_percent_of_strongest": 5, "kinetic_energy_and_motion": "O 89%; turns SiO₄ groups"}, {"frequency_cm-1": 236, "symmetry": "A", "area_percent_of_strongest": 4, "kinetic_energy_and_motion": "O 61%, La 21%; stretches La–O"}, {"frequency_cm-1": 240, "symmetry": "E2", "area_percent_of_strongest": 7, "kinetic_energy_and_motion": "O 69%, Si 21%; shifts SiO₄ groups"}, {"frequency_cm-1": 249, "symmetry": "E2", "area_percent_of_strongest": 7, "kinetic_energy_and_motion": "O 93%; turns SiO₄ groups"}, {"frequency_cm-1": 249, "symmetry": "A", "area_percent_of_strongest": 21, "kinetic_energy_and_motion": "O 78%; turns SiO₄ groups"}, {"frequency_cm-1": 258, "symmetry": "E1", "area_percent_of_strongest": 78, "kinetic_energy_and_motion": "O 95%; turns SiO₄ groups"}, {"frequency_cm-1": 268, "symmetry": "A", "area_percent_of_strongest": "<1", "kinetic_energy_and_motion": "O 97%; turns SiO₄ groups"}, {"frequency_cm-1": 359, "symmetry": "E2", "area_percent_of_strongest": 36, "kinetic_energy_and_motion": "O 98%; bends SiO₄ groups"}, {"frequency_cm-1": 363, "symmetry": "E1", "area_percent_of_strongest": 20, "kinetic_energy_and_motion": "O 99%; bends SiO₄ groups"}, {"frequency_cm-1": 380, "symmetry": "A", "area_percent_of_strongest": 10, "kinetic_energy_and_motion": "O 97%; bends SiO₄ groups"}, {"frequency_cm-1": 381, "symmetry": "E2", "area_percent_of_strongest": 100, "kinetic_energy_and_motion": "O 96%; stretches La–O"}, {"frequency_cm-1": 391, "symmetry": "E1", "area_percent_of_strongest": 3, "kinetic_energy_and_motion": "O 97%; bends SiO₄ groups"}, {"frequency_cm-1": 409, "symmetry": "E2", "area_percent_of_strongest": 8, "kinetic_energy_and_motion": "O 92%; bends SiO₄ groups"}, {"frequency_cm-1": 436, "symmetry": "A", "area_percent_of_strongest": 3, "kinetic_energy_and_motion": "O 99%; bends SiO₄ groups"}, {"frequency_cm-1": 444, "symmetry": "E1", "area_percent_of_strongest": "<1", "kinetic_energy_and_motion": "O 84%; bends SiO₄ groups"}, {"frequency_cm-1": 477, "symmetry": "E2", "area_percent_of_strongest": "<1", "kinetic_energy_and_motion": "O 76%, Si 23%; bends SiO₄ groups"}, {"frequency_cm-1": 479, "symmetry": "A", "area_percent_of_strongest": "<1", "kinetic_energy_and_motion": "O 73%, Si 27%; bends SiO₄ groups"}, {"frequency_cm-1": 499, "symmetry": "E1", "area_percent_of_strongest": "<1", "kinetic_energy_and_motion": "O 76%, Si 23%; bends SiO₄ groups"}, {"frequency_cm-1": 503, "symmetry": "E2", "area_percent_of_strongest": 3, "kinetic_energy_and_motion": "O 72%, Si 27%; bends SiO₄ groups"}, {"frequency_cm-1": 506, "symmetry": "E1", "area_percent_of_strongest": 2, "kinetic_energy_and_motion": "O 78%, Si 21%; bends SiO₄ groups"}, {"frequency_cm-1": 518, "symmetry": "A", "area_percent_of_strongest": 17, "kinetic_energy_and_motion": "O 78%, Si 21%; bends SiO₄ groups"}, {"frequency_cm-1": 523, "symmetry": "E1", "area_percent_of_strongest": "<1", "kinetic_energy_and_motion": "O 80%, Si 19%; bends SiO₄ groups"}, {"frequency_cm-1": 530, "symmetry": "A", "area_percent_of_strongest": "<1", "kinetic_energy_and_motion": "O 72%, Si 26%; bends SiO₄ groups"}, {"frequency_cm-1": 553, "symmetry": "E2", "area_percent_of_strongest": 3, "kinetic_energy_and_motion": "O 83%, Si 16%; bends SiO₄ groups"}, {"frequency_cm-1": 838, "symmetry": "A", "area_percent_of_strongest": 64, "kinetic_energy_and_motion": "O 98%; stretches Si–O symmetrically"}, {"frequency_cm-1": 840, "symmetry": "E1", "area_percent_of_strongest": "<1", "kinetic_energy_and_motion": "O 100%; stretches Si–O symmetrically"}, {"frequency_cm-1": 845, "symmetry": "E2", "area_percent_of_strongest": "<1", "kinetic_energy_and_motion": "O 99%; stretches Si–O symmetrically"}, {"frequency_cm-1": 860, "symmetry": "A", "area_percent_of_strongest": 2, "kinetic_energy_and_motion": "O 59%, Si 41%; stretches Si–O antisymmetrically"}, {"frequency_cm-1": 866, "symmetry": "E1", "area_percent_of_strongest": 6, "kinetic_energy_and_motion": "O 57%, Si 43%; stretches Si–O antisymmetrically"}, {"frequency_cm-1": 872, "symmetry": "E2", "area_percent_of_strongest": "<1", "kinetic_energy_and_motion": "O 57%, Si 43%; stretches Si–O antisymmetrically"}, {"frequency_cm-1": 898, "symmetry": "E2", "area_percent_of_strongest": 5, "kinetic_energy_and_motion": "O 55%, Si 45%; stretches Si–O antisymmetrically"}, {"frequency_cm-1": 903, "symmetry": "E1", "area_percent_of_strongest": 3, "kinetic_energy_and_motion": "O 55%, Si 45%; stretches Si–O antisymmetrically"}, {"frequency_cm-1": 908, "symmetry": "A", "area_percent_of_strongest": 18, "kinetic_energy_and_motion": "O 54%, Si 46%; stretches Si–O antisymmetrically"}, {"frequency_cm-1": 919, "symmetry": "E2", "area_percent_of_strongest": 4, "kinetic_energy_and_motion": "O 54%, Si 45%; stretches Si–O antisymmetrically"}, {"frequency_cm-1": 935, "symmetry": "A", "area_percent_of_strongest": 5, "kinetic_energy_and_motion": "O 57%, Si 43%; stretches Si–O antisymmetrically"}, {"frequency_cm-1": 940, "symmetry": "E1", "area_percent_of_strongest": 3, "kinetic_energy_and_motion": "O 55%, Si 45%; stretches Si–O antisymmetrically"}], "optical_modes_by_where_symmetry_allows_them": {"Raman": "21E2", "Raman and infrared": "20A + 20E1", "neither Raman nor infrared": "21B"}, "mean_electronic_permittivity": 3.53}, "ground_state": {"method": "r²SCAN", "program": "dft", "energy_above_hull_meV_per_atom": 0, "magnetic_order": "none"}, "notes_on_the_results": {"notes": ["Its lines under 50 cm⁻¹ aren't counted among the strongest, in the shares or in the efficiencies. They lie close to the laser's own line, and their areas go nearly as the inverse square of an unsure frequency. As calculated, and in percent of the strongest line above 50 cm⁻¹, the area is 34 at 37 cm⁻¹.", "The line at 258 cm⁻¹ is 78% as strong as the strongest, so the calculation's error could make them change places.", "For the three strongest lines above 50 cm⁻¹, the sites with at least 15% of the kinetic energy are: O1 (39%) and O4 (23%) in the E2 line at 381 cm⁻¹; O3 (38%), O2 (30%) and O5 (22%) in the E1 line at 258 cm⁻¹; O4 (35%), O3 (27%), O5 (20%) and O2 (17%) in the A line at 838 cm⁻¹. An element's sites are numbered in the structure's order."]}, "run_times": {"this_property": ["r²SCAN DFPT Γ-point phonons, permittivity and Born charges with their ground state (42 atoms, 3×3×3 k-mesh, further k-points of its own for the field's response): 4.2 min on 16 vCPUs (Intel Xeon).", "r²SCAN DFPT Raman tensors and χ⁽²⁾ with their ground state (42 atoms, 12 k-points, further k-points of its own for the field's response): 2.1 min on 16 vCPUs (Intel Xeon).", "Together these used 1.7 vCPU-hours."]}}